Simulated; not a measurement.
{"material": "R-3m NaInSe₂(10-14) on I4mm Pb₂ZrTiO₆(110) [perovskite (100)]", "family": "junctions of semiconductors and insulators", "design": {"substrate": "Pb2ZrTiO6", "film": "NaInSe2", "fit": 1}, "method": "One abrupt interface between two stoichiometric slabs in vacuum, at 0 K, with the film strained to the substrate. Indices are on the axes of each space group's standard setting. Each crystal was relaxed beforehand in r²SCAN+rVV10 in VASP. The learned potential PET-MAD ranked its faces and endings, and with D3 chose the arrangement, and but for magnetic metals and some other magnets set the film's thinning and inner displacements and each slab's far face, which DFT holds as they are. r²SCAN+rVV10 in our DFT code (PAW, 480 eV, dipole correction) relaxed up to 6 Å on each side of the interface, and the same atoms of each slab alone, for up to three pairs of endings. The values are those of the pair with the highest work of separation less the cost of its two cuts, which is the potential's less what the bare slabs gain in DFT. Band edges are those of the unstrained bulk crystals in HSE06, plus any spin–orbit shift, lined up by the atoms' potentials in each slab's middle, and followed to the interface along any field there. The spin–orbit shifts of Pb₂ZrTiO₆ are HSE06's own, on that build. They're how far the whole zone's edges move, against the mean potential, when the coupling is turned on. The spin–orbit shifts of NaInSe₂ are from r²SCAN in VASP.", "check_against_measurements": {"summary": "The valence offsets were compared with published measurements on 103 pairs, whatever face was measured, and the conduction offsets on 40, many of them derived from measured gaps. They were 0.91 and 0.93 eV off (root mean square). Half of the valence offsets were within 0.38 eV, but 19 missed by over 1 eV, and the worst by 3.9 eV. Sorted afterwards, those with a face that is said to be made neutral by a partly filled plane, or with a warning of a field, did no better than predicting no change, and those with a gap of over 6 eV were about 1.2 eV off. The work and the dipole are unchecked. About a fifth of the library was added after this comparison: most of its magnets, ordered alloys and semimetals, every crystal of over 24 atoms, and those with Pr, Nd or a noble gas.", "properties": {"valence offset": {"bar": "missed, with a mean error in a change of 0.92 eV, against a bar of 0.35 and 1.76 for predicting no change", "least_change_taken_as_resolved": "0.95 eV"}, "conduction offset": {"bar": "missed, with a mean error in a change of 0.70 eV, against a bar of 0.35 and 1.42 for predicting no change", "least_change_taken_as_resolved": "0.95 eV"}}}, "known_limit": "Our DFT code often warns that a k-mesh, which is shifted off Γ, lacks the crystal's symmetry. For 107 bulk crystals with that warning, the HSE06 gaps were within 0.1 eV of VASP's. Its effect on the slabs is untested.", "warnings": ["Pb₂ZrTiO₆ is a small ordered cell, which stands for a crystal whose mixed atoms are usually disordered. Its gap and band edges may differ from a random one's by a few tenths of an eV.", "Nothing tests how far the two crystals would react in time, or whether this interface could be grown. Other faces, endings or oxygen contents can give very different values."], "caution": "Some of these results are doubtful; see the notes after them.", "substrate": {"formula": "Pb2ZrTiO6", "space_group": "I4mm", "lattice_lengths_A": [5.683, 5.683, 8.287], "face": "(110)", "cells_in_the_ending": 1, "outer_planes_before_relaxing": "ZrTiO₄, Pb₂O₂ at 2.0 Å", "on_the_relaxed_bare_face": "each element's outermost atom lies at a depth of 0.0 Å for O, 0.3 Å for Zr, 0.3 Å for Ti and 1.6 Å for Pb", "hse06_gap_eV": 3.11, "r2scan_rvv10_gap_without_spin_orbit_coupling_eV": 2.58, "spin_orbit_coupling_included": true, "bare_ionisation_energy_eV": 6.2, "bare_electron_affinity_eV": 3.09}, "film": {"formula": "NaInSe2", "space_group": "R-3m", "lattice_lengths_A": [3.979, 3.979, 20.692], "face": "(10-14)", "cells_in_the_ending": 1, "outer_planes_before_relaxing": "NaInSe₂, NaInSe₂ at 3.0 Å", "on_the_relaxed_bare_face": "each element's outermost atom lies at a depth of 0.0 Å for Se, 0.2 Å for Na and 0.5 Å for In", "note": "The lattice lengths are the unstrained crystal's, and the bare levels the strained film's.", "hse06_gap_eV": 1.78, "r2scan_rvv10_gap_without_spin_orbit_coupling_eV": 1.46, "spin_orbit_coupling_included": true, "bare_ionisation_energy_eV": 5.62, "bare_electron_affinity_eV": 3.84}, "fit": "2 cells of NaInSe₂(10-14) on 2 of Pb₂ZrTiO₆(110), with [1-210] along [1-10], in 66.6 Å² and 164 atoms; the film is strained by +1.0% and +0.0% in the plane and +0.0% along its normal", "values": {"valence_offset_eV": 0.69, "conduction_offset_eV": -0.64, "work_of_separation_J_per_m2": 1.05, "shortest_distance_across_A": 2.42, "interface_dipole_eV": 0.1, "alignment": "straddling (type I), with the lower conduction edge in NaInSe₂ and the higher valence edge in NaInSe₂"}, "standard_errors": {}, "definitions": {"valence_offset_eV": "The film's valence edge less the substrate's.", "conduction_offset_eV": "The film's conduction edge less the substrate's.", "work_of_separation_J_per_m2": "The energy to part the interface into two relaxed slabs, with the film still strained.", "shortest_distance_across_A": "The shortest distance between an atom of the substrate and one of the film.", "interface_dipole_eV": "How far joining raises the film's levels against the substrate's, from where a common vacuum level puts them."}, "search": ["the learned potential PET-MAD, with D3's dispersion, relaxed 32 placings of 2 pairs of endings, and has a work of separation of 1.04 J/m² for this one", "Pb₂ZrTiO₆ ends, before relaxing and in one cell of its face, in ZrTiO₄, Pb₂O₂ at 2.0 Å", "NaInSe₂ ends, before relaxing and in one cell of its face, in NaInSe₂, NaInSe₂ at 3.0 Å", "Pb₂ZrTiO₆'s indices are on its ordered cell's axes, and its (110) is the (100) face of its parent perovskite"], "other_endings": ["in the same DFT with Pb₂ZrTiO₆ ending in Pb₂O₂, ZrTiO₄ at 2.1 Å, which ranks 0.53 J/m² behind: valence offset +0.93 eV, conduction offset −0.40 eV, dipole +0.95 eV and work of separation 0.56 J/m², with a bare ionisation energy of 5.60 eV for Pb₂ZrTiO₆ and In–O nearest across (its joined cell's furthest atom, of Pb, moved 0.42 Å)"], "bonding": "shortest distance across 2.42 Å (Na–O, the film's atom first); contacts within 1.17 times their covalent radii and 0.7 Å of both atoms' shortest: Na–O 10.5 per nm² at 2.42–2.61 Å, Se–Ti 3.0 per nm² at 2.77–2.94 Å, Se–Zr 3.0 per nm² at 2.80–2.88 Å", "structure": {"cell_A": [[5.595, 5.769, 0.0], [-5.949, 5.769, 0.0], [0.0, 0.0, 56.0]], "symbols": "O Pb Pb O Zr Ti O O O O O Pb Pb O Zr Ti O O O O O Pb Pb O Zr Ti O O O O O Pb Pb O Zr Ti O O O O O Pb Pb O Zr Ti O O O O O Pb Pb O Zr Ti O O O O O Pb Pb O Zr Ti O O O O O Pb Pb O Zr Ti O O O O O Pb Pb O Zr Ti O O O O O Pb Pb O Zr Ti O O O O Se Na In Se Se Na In Se Se Na In Se Se Na In Se Se Na In Se Se Na In Se Se Na In Se Se Na In Se Se Na In Se Se Na In Se Se Na In Se Se Na In Se Se Na In Se Se Na In Se Se Na In Se Se Na In Se", "substrate_atoms": 100, "positions_from_the_learned_potential_A": [[-1.15, 7.33, 7.42], [-1.85, 9.63, 7.52], [1.29, 1.42, 7.45], [1.71, 3.7, 7.55], [-1.45, 6.9, 9.41], [1.47, 4.09, 9.37], [-2.52, 8.63, 9.47], [-0.03, 5.16, 9.31], [2.82, 5.53, 9.34], [0.63, 2.26, 9.51], [1.75, 3.92, 11.38], [-4.52, 7.1, 11.53], [-1.76, 9.86, 11.47], [-1.23, 6.88, 11.5], [1.51, 4.14, 13.46], [-1.45, 7.01, 13.46], [0.11, 5.5, 13.46], [-2.77, 8.28, 13.46], [0.28, 2.45, 13.46], [3.16, 5.42, 13.46], [-1.26, 6.82, 15.41], [-1.7, 10.05, 15.47], [-4.5, 7.16, 15.47], [1.72, 3.93, 15.53], [-1.47, 7.02, 17.48], [1.52, 4.12, 17.48], [-2.87, 8.38, 17.48], [0.2, 5.4, 17.48], [3.07, 5.33, 17.48], [0.36, 2.53, 17.48], [1.72, 3.93, 19.43], [-4.5, 7.16, 19.49], [-1.7, 10.05, 19.49], [-1.26, 6.82, 19.55], [1.49, 4.13, 21.48], [-1.47, 7.0, 21.51], [0.09, 5.48, 21.54], [-2.73, 8.33, 21.45], [0.31, 2.4, 21.5], [3.14, 5.43, 21.5], [-1.31, 6.95, 23.47], [-1.64, 10.04, 23.37], [-4.51, 7.12, 23.52], [1.79, 3.86, 23.53], [-1.47, 7.01, 25.51], [1.54, 4.12, 25.39], [-2.88, 8.35, 25.7], [0.2, 5.38, 25.27], [3.03, 5.34, 25.46], [0.32, 2.55, 25.4], [-0.97, 1.56, 7.42], [-1.67, 3.86, 7.52], [1.12, 7.19, 7.45], [1.54, 9.47, 7.55], [4.32, 6.9, 9.41], [1.3, 9.86, 9.37], [-2.34, 2.86, 9.47], [-0.21, 10.93, 9.31], [-2.96, 5.53, 9.34], [0.45, 8.03, 9.51], [-4.03, 3.92, 11.38], [1.26, 7.1, 11.53], [-1.59, 4.09, 11.47], [-1.05, 1.11, 11.5], [1.33, 9.91, 13.46], [4.32, 7.01, 13.46], [-0.07, 11.27, 13.46], [3.0, 8.28, 13.46], [0.1, 8.22, 13.46], [-2.62, 5.42, 13.46], [4.51, 6.82, 15.41], [-1.53, 4.28, 15.47], [1.27, 7.16, 15.47], [1.54, 9.7, 15.53], [4.31, 7.02, 17.48], [1.34, 9.89, 17.48], [2.9, 8.38, 17.48], [0.03, 11.17, 17.48], [-2.7, 5.33, 17.48], [0.18, 8.3, 17.48], [1.54, 9.7, 19.43], [1.27, 7.16, 19.49], [-1.53, 4.28, 19.49], [4.51, 6.82, 19.55], [-4.24, 4.12, 21.49], [-1.29, 1.25, 21.49], [-0.11, 11.19, 21.47], [-2.57, 2.53, 21.5], [0.13, 8.19, 21.46], [-2.66, 5.47, 21.45], [4.55, 6.77, 23.45], [-1.49, 4.2, 23.78], [1.23, 7.1, 23.6], [1.39, 9.79, 23.57], [4.27, 7.0, 25.49], [1.29, 9.88, 25.42], [-2.69, 2.62, 25.32], [-5.57, 5.41, 25.66], [-2.77, 5.38, 25.48], [0.12, 8.38, 25.55], [-0.4, 3.15, 48.58], [-0.64, 6.18, 48.38], [2.25, 3.38, 48.09], [-0.9, 9.24, 48.26], [2.36, 3.27, 45.44], [-0.64, 3.39, 45.56], [-3.59, 6.25, 45.5], [-0.83, 6.38, 45.4], [-3.6, 6.25, 42.72], [2.15, 3.49, 42.63], [-0.82, 6.37, 42.62], [1.95, 6.5, 42.53], [-0.83, 6.36, 39.85], [-3.83, 6.49, 39.76], [-0.85, 3.6, 39.76], [1.92, 3.72, 39.67], [-0.86, 3.59, 36.99], [-1.06, 6.6, 36.89], [1.92, 3.71, 36.89], [-1.26, 9.61, 36.8], [1.91, 3.7, 34.12], [-1.08, 3.83, 34.03], [-4.06, 6.71, 34.02], [-1.28, 6.83, 33.93], [-4.05, 6.71, 31.22], [1.74, 3.9, 31.08], [-1.32, 6.87, 31.22], [1.47, 6.95, 31.16], [-1.22, 6.77, 28.34], [-4.32, 6.97, 27.11], [-1.25, 4.0, 28.52], [1.41, 4.2, 28.15], [2.4, 6.03, 48.58], [2.16, 9.07, 48.38], [5.04, 6.27, 48.09], [-3.69, 6.35, 48.26], [5.16, 6.16, 45.44], [2.16, 6.27, 45.56], [-0.8, 9.14, 45.5], [1.96, 9.26, 45.4], [-0.8, 9.13, 42.72], [4.95, 6.37, 42.63], [1.97, 9.25, 42.62], [-0.85, 3.61, 42.53], [1.97, 9.24, 39.85], [-1.03, 9.37, 39.76], [1.95, 6.48, 39.76], [4.72, 6.61, 39.67], [1.94, 6.47, 36.99], [1.74, 9.48, 36.89], [4.72, 6.59, 36.89], [-4.05, 6.72, 36.8], [4.71, 6.58, 34.12], [1.71, 6.71, 34.03], [-1.26, 9.59, 34.02], [1.52, 9.72, 33.93], [-1.25, 9.59, 31.22], [4.53, 6.79, 31.16], [1.48, 9.75, 31.18], [-1.32, 4.08, 31.16], [-3.95, 3.84, 28.3], [-1.52, 9.84, 27.09], [1.55, 6.89, 28.51], [4.29, 7.02, 28.27]], "relaxed_positions_A": [[-1.15, 7.33, 7.42], [-1.85, 9.63, 7.52], [1.29, 1.42, 7.45], [1.71, 3.7, 7.55], [-1.45, 6.9, 9.41], [1.47, 4.09, 9.37], [-2.52, 8.63, 9.47], [-0.03, 5.16, 9.31], [2.82, 5.53, 9.34], [0.63, 2.26, 9.51], [1.75, 3.92, 11.38], [-4.52, 7.1, 11.53], [-1.76, 9.86, 11.47], [-1.23, 6.88, 11.5], [1.51, 4.14, 13.46], [-1.45, 7.01, 13.46], [0.11, 5.5, 13.46], [-2.77, 8.28, 13.46], [0.28, 2.45, 13.46], [3.16, 5.42, 13.46], [-1.26, 6.82, 15.41], [-1.7, 10.05, 15.47], [-4.5, 7.16, 15.47], [1.72, 3.93, 15.53], [-1.47, 7.02, 17.48], [1.52, 4.12, 17.48], [-2.87, 8.38, 17.48], [0.2, 5.4, 17.48], [3.07, 5.33, 17.48], [0.36, 2.53, 17.48], [1.72, 3.93, 19.43], [-4.5, 7.16, 19.49], [-1.7, 10.05, 19.49], [-1.26, 6.82, 19.55], [1.49, 4.13, 21.48], [-1.47, 7.0, 21.49], [0.11, 5.5, 21.56], [-2.73, 8.33, 21.45], [0.29, 2.42, 21.49], [3.13, 5.43, 21.5], [-1.3, 6.96, 23.47], [-1.64, 10.03, 23.37], [-4.51, 7.12, 23.54], [1.79, 3.87, 23.54], [-1.46, 7.01, 25.5], [1.54, 4.12, 25.39], [-2.88, 8.34, 25.7], [0.19, 5.37, 25.29], [3.03, 5.34, 25.49], [0.31, 2.56, 25.42], [-0.97, 1.56, 7.42], [-1.67, 3.86, 7.52], [1.12, 7.19, 7.45], [1.54, 9.47, 7.55], [4.32, 6.9, 9.41], [1.3, 9.86, 9.37], [-2.34, 2.86, 9.47], [-0.21, 10.93, 9.31], [-2.96, 5.53, 9.34], [0.45, 8.03, 9.51], [-4.03, 3.92, 11.38], [1.26, 7.1, 11.53], [-1.59, 4.09, 11.47], [-1.05, 1.11, 11.5], [1.33, 9.91, 13.46], [4.32, 7.01, 13.46], [-0.07, 11.27, 13.46], [3.0, 8.28, 13.46], [0.1, 8.22, 13.46], [-2.62, 5.42, 13.46], [4.51, 6.82, 15.41], [-1.53, 4.28, 15.47], [1.27, 7.16, 15.47], [1.54, 9.7, 15.53], [4.31, 7.02, 17.48], [1.34, 9.89, 17.48], [2.9, 8.38, 17.48], [0.03, 11.17, 17.48], [-2.7, 5.33, 17.48], [0.18, 8.3, 17.48], [1.54, 9.7, 19.43], [1.27, 7.16, 19.49], [-1.53, 4.28, 19.49], [4.51, 6.82, 19.55], [-4.24, 4.13, 21.48], [-1.29, 1.25, 21.48], [-0.1, 11.21, 21.48], [-2.58, 2.52, 21.5], [0.12, 8.21, 21.46], [-2.65, 5.47, 21.46], [4.54, 6.78, 23.45], [-1.49, 4.19, 23.8], [1.21, 7.09, 23.52], [1.38, 9.77, 23.57], [4.27, 7.0, 25.48], [1.3, 9.87, 25.42], [-2.68, 2.64, 25.37], [-5.56, 5.41, 25.65], [-2.77, 5.38, 25.49], [0.11, 8.38, 25.6], [-0.38, 3.13, 48.6], [-0.61, 6.16, 48.4], [2.27, 3.36, 48.11], [-0.87, 9.22, 48.28], [2.38, 3.25, 45.46], [-0.62, 3.37, 45.58], [-3.57, 6.23, 45.52], [-0.81, 6.35, 45.42], [-3.58, 6.22, 42.74], [2.18, 3.47, 42.65], [-0.8, 6.35, 42.64], [1.98, 6.47, 42.55], [-0.8, 6.34, 39.87], [-3.8, 6.46, 39.78], [-0.83, 3.58, 39.78], [1.95, 3.7, 39.69], [-0.83, 3.56, 37.01], [-1.03, 6.58, 36.91], [1.94, 3.69, 36.91], [-1.23, 9.58, 36.82], [1.94, 3.68, 34.14], [-1.06, 3.8, 34.05], [-4.03, 6.68, 34.04], [-1.26, 6.81, 33.95], [-4.04, 6.7, 31.25], [1.74, 3.9, 31.08], [-1.31, 6.85, 31.22], [1.48, 6.94, 31.16], [-1.23, 6.77, 28.35], [-4.31, 6.96, 27.07], [-1.25, 3.99, 28.5], [1.42, 4.19, 28.16], [2.42, 6.01, 48.6], [2.19, 9.04, 48.4], [5.07, 6.25, 48.11], [-3.67, 6.33, 48.28], [5.18, 6.14, 45.46], [2.18, 6.25, 45.58], [-0.77, 9.11, 45.52], [1.99, 9.24, 45.42], [-0.78, 9.11, 42.74], [4.97, 6.35, 42.65], [2.0, 9.23, 42.64], [-0.82, 3.59, 42.55], [1.99, 9.22, 39.87], [-1.0, 9.35, 39.78], [1.97, 6.46, 39.78], [4.75, 6.59, 39.69], [1.97, 6.45, 37.01], [1.77, 9.46, 36.91], [4.74, 6.57, 36.91], [-4.03, 6.7, 36.82], [4.74, 6.56, 34.14], [1.74, 6.69, 34.05], [-1.24, 9.57, 34.04], [1.54, 9.7, 33.95], [-1.24, 9.58, 31.25], [4.53, 6.79, 31.16], [1.49, 9.74, 31.18], [-1.3, 4.06, 31.17], [-3.97, 3.85, 28.32], [-1.5, 9.83, 27.05], [1.54, 6.88, 28.49], [4.28, 7.02, 28.28]], "largest_force_eV_per_A": 0.072}, "notes_on_the_results": {"warnings": ["The joined cell has rearranged, moving an atom of Na in NaInSe₂ by 1.3 Å, and another search could end elsewhere.", "The comparison with measurements had no search of the whole zone, and took every spin–orbit shift from r²SCAN, so it doesn't test how the edges of Pb₂ZrTiO₆ are found here."]}, "run_times": ["structure search with the learned potential PET-MAD and D3 (164 atoms): 619 s on 16 vCPUs (AMD EPYC).", "r²SCAN+rVV10 potentials and edges of a bulk crystal in our DFT code, 2 runs (4 to 10 atoms): 7 to 10 s each on 16 vCPUs (AMD EPYC).", "HSE06 band edges of a bulk crystal in our DFT code, 2 runs (4 to 10 atoms): 7 to 39 s each on 16 vCPUs (AMD EPYC, Intel Xeon).", "r²SCAN+rVV10 relaxation of a slab in our DFT code, 5 runs (64 to 164 atoms): 54 to 640 s each on 16 vCPUs (AMD EPYC, Intel Xeon).", "r²SCAN+rVV10 single point of a slab in our DFT code, 5 runs (64 to 164 atoms): 60 to 428 s each on 16 vCPUs (AMD EPYC, Intel Xeon).", "HSE06 band edges of Pb₂ZrTiO₆, at listed points and over the zone, in our DFT code (10 atoms): 21 s on 16 vCPUs (AMD EPYC).", "HSE06 band edges of Pb₂ZrTiO₆ over the zone, without and with spin–orbit coupling, each started from r²SCAN, in our DFT code (10 atoms): 351 s on 16 vCPUs (Intel Xeon).", "HSE06 band edges of NaInSe₂, at listed points and over the zone, in our DFT code (4 atoms): 18 s on 16 vCPUs (AMD EPYC)."]}